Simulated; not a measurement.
{"reaction": "MoO2Cl2 + CH4 → Mo(CH3O)(OH)Cl2", "what": "[3+2] addition in the gas: the H–CH3 bond of CH4 splits between two oxo ligands, which reduces the Mo.", "about": "One reaction of two uncharged molecules in the gas. The first is a precursor for atomic layer or chemical vapour deposition, a fragment of one or the product of its earlier exchanges, and the other a co-reactant, etchant, by-product or radical that it may meet. Such reactions run where doses overlap, and are only analogues of those on a surface. The reaction was listed by rule, so the same pair may react faster in another way, and its molecules may never have been made. Each is taken as a monomer, though some, such as BH3 and many of Al's, dimerise. Formulas show which atoms are joined, and no multiple bonds.", "method": {"program": "PySCF 2.15.1, in Gaussian basis sets with density fitting. Elements beyond Kr have scalar-relativistic core potentials, and lighter ones no relativity.", "search": "The learned potential OrbMol-v2 searched each molecule's shapes, conformers and spins. It sought the path from random guesses with the bonds half made, and by drawing the free molecules together, and followed each saddle down on both sides. Isomers of one complex are taken to interconvert freely.", "structures": "The lowest few forms of each molecule and the lowest path's saddles were relaxed in ωB97X-D3(BJ), in def2-TZVP with def2-SVP on C and H. So were that path's intermediates, and the reactants' complex and the deepest one where the potential binds them by over 34 kJ/mol, in one whole spin. That functional also gave the harmonic vibrations (by finite differences), the dipoles, the Mayer bond orders and the Hirshfeld charges, whose free atoms are spherical, spin-restricted Hartree–Fock ones.", "energies": "Single points on those structures in def2-TZVPD, with no counterpoise correction. ωB97M-V is the main method, and each molecule has the spin that is lowest in it. Open shells are unrestricted, and so is a singlet saddle, pair's complex or molecule with a partly filled d shell, where ωB97X-D3(BJ) finds that lower. Those states were tested for stability only in that functional, from which the others start. The d⁰ molecules of Cr, Ru and Os were tested too, unless a doubt says otherwise, but are taken as open shells only where all four functionals prefer that by 8 kJ/mol or more, since exact exchange favours it. Other singlet molecules are restricted and untested. r²SCAN has no exact exchange, and usually puts barriers too low. Spin–orbit coupling is left out, but for the levels of free O, OH and halogen atoms, which are from separate first-order PBE0 runs in our DFT code.", "CCSD(T)": "On restricted Hartree–Fock orbitals with a frozen core, in def2-TZVPP, plus MP2's change on going to def2-QZVPP. It isn't extrapolated to a complete basis. Transition metals' outer s and p shells, and the d shells of Ga to Br and In to I, are correlated in these valence bases with no counterpoise correction, which overbinds their saddles and complexes (by up to 26 kJ/mol, or 39%, in a few tests in MP2).", "thermal_terms": "Ideal gases at 1 bar, of rigid rotors with unscaled harmonic vibrations, each in one conformer. The entropy of modes under about 100 cm⁻¹ is damped by Grimme's formula. All the methods share these terms."}, "known_errors": ["Against measurements on small molecules, ωB97M-V missed three of our five marks. Its reaction enthalpies are off by 7 kJ/mol on average (8%) in 27 cases with no transition metal, which passed, and by 20 (24%) in 14 with one, which missed. Its 16 rates of abstraction are off threefold on average, which passed. Its 12 other rates are off twentyfold, and their changes between like cases by 106%, which missed. The worst are its only two of transition metals: Ti(NMe2)4 with NH3 is ten million times too slow, for no known reason, and Fe(CO)4 with H2, which changes spin, 20,000 times too fast. Its 20 activation energies are off by 7 kJ/mol (42%), which missed. In that order CCSD(T), which lacks that Ti case, is off by 6%, 16%, elevenfold, eightfold and 21%. Four more cases have no calculated rate. Nearly all the rates are of silanes and germanes, and none is of Mo, W, Ru, Rh or Ir, nor of an exchange between centres, a silylation, an addition to an oxo or a transfer of O.", "In 47 random cases with a rate, most of them small, a separate search from other random starts gave one over ten times higher in 1 (2%), by 300,000 times, and over ten times lower in 2.", "DFT refines only the potential's lowest saddle for a stage, unless that fails. "], "molecules": {"MoO2Cl2": {"spin": "singlet", "charges_e": ["Mo +0.89"], "dipole_D": 1.02, "symmetry_number": 2}, "CH4": {"spin": "singlet", "reacting_bonds": ["H–C 1.10 Å, order 1.00"], "dipole_D": 0.0, "symmetry_number": 12}, "Mo(CH3O)(OH)Cl2": {"spin": "triplet", "other_spins_over_it_kJ_mol": {"singlet, as one determinant that mixes spins (⟨S²⟩ is 1.00 in ωB97M-V), so the pure spin's gap can be twice this": {"ωB97M-V": 35.7, "PW6B95-D3(BJ)": 32.5, "PBE0-D3(BJ)": 35.2, "r²SCAN-D4": 41.2}}, "reacting_bonds": ["H–O 0.97 Å, order 0.94", "C–O 1.42 Å, order 0.86"], "charges_e": ["Mo +0.75", "C -0.02"], "dipole_D": 2.78, "symmetry_number": 1}}, "the_parted_bond_in_the_product": "H–C 4.67 Å, order 0.00", "reaction_enthalpy_at_298_K_kJ_mol": {"ωB97M-V": 87.7, "PW6B95-D3(BJ)": 107.0, "PBE0-D3(BJ)": 100.9, "r²SCAN-D4": 151.4, "CCSD(T)": 148.2, "range": "63.7 kJ/mol, 54% of their mean size", "signs": "agree"}, "of_which_zero_point_kJ_mol": 9.5, "reaction_entropy_at_298_K_J_mol_K": -99.8, "ωB97M-V_reaction_free_energy_at_1_bar_kJ_mol": {"100 °C": 125.8, "200 °C": 136.9, "300 °C": 147.9, "400 °C": 158.8}, "paths": [{"whole_spin": "singlet", "tries": 192, "path": "The lowest found, which DFT didn't confirm whole, so it has no rate. A lower one may exist.", "stages": [{"no_saddle_in_DFT": "The potential has one between the reactants' complex and the product. DFT converged one from it, but its descents didn't reach those minima.", "electronic_energy_of_the_potentials_saddle_over_the_free_reactants_kJ_mol": {"ωB97M-V": 326.5, "PW6B95-D3(BJ)": 316.4, "PBE0-D3(BJ)": 308.7, "r²SCAN-D4": 308.2, "range": "18.3 kJ/mol, 6% of their mean size", "signs": "agree"}}]}, {"whole_spin": "triplet", "tries": 240, "path": "None was found, which doesn't show that the reaction is slow."}], "run_times": ["search over shapes, conformers and spins, with the learned potential OrbMol-v2, 3 runs (5 to 10 atoms): 9 to 62 s each on 4 vCPUs (AMD EPYC, Intel Xeon).", "ωB97X-D3(BJ) relaxations and vibrations, and single points in four functionals, in PySCF, 2 runs (5 to 10 atoms): 182 to 4,107 s each on 8 vCPUs (AMD EPYC, Intel Xeon).", "ωB97X-D3(BJ) relaxations and vibrations, and single points in four functionals, in PySCF (5 atoms): 15 s on 4 vCPUs (AMD EPYC).", "search for a reaction's path, with the learned potential OrbMol-v2, 4 runs (10 atoms): 165 to 364 s each on 16 vCPUs (AMD EPYC).", "ωB97X-D3(BJ) saddle search and vibrations, and single points in four functionals, in PySCF (10 atoms): 7,918 s on 8 vCPUs (AMD EPYC).", "CCSD(T) in a triple-zeta basis, and MP2 in that and a quadruple-zeta one, in PySCF (5 atoms): 304 s on 8 vCPUs (AMD EPYC).", "CCSD(T) in a triple-zeta basis, and MP2 in that and a quadruple-zeta one, in PySCF (5 atoms): 7 s on 4 vCPUs (AMD EPYC).", "CCSD(T) in a triple-zeta basis, and MP2 in that and a quadruple-zeta one, in PySCF (10 atoms): 6,191 s on 16 vCPUs (AMD EPYC)."]}